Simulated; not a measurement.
{"formula": "Ba3ErSb3", "space_group": "C2/c", "property": "effective masses", "method": {"name": "r²SCAN+rVV10 without spin–orbit coupling or phonons, as the bare bands' conductivity masses, averaged over each edge's carriers at 300 K", "program": "Our DFT code and BoltzTraP2 26.3.1", "known_error": "We have no test with 4f electrons in the core, and in our tests against HSE06 with spin–orbit coupling, r²SCAN's mean masses were 8% off for the electrons of 12 semiconductors and 13% off for the holes of nine, which were mostly too light."}, "notes": ["A carrier's mass is the harmonic mean over directions.", "The distance to the next band is the least at one k-point, among the states within 0.1 eV of the edge.", "Spin–orbit coupling on its heavy atoms can change the masses markedly.", "Real 4f levels, which are left out, can lie within the gap, and then take the place of a band edge.", "Coordinates of k are in the reciprocal axes of the conventional cell.", "The remaining notes are on the crystal's structure and ground state.", "Er is calculated as trivalent, with its 4f electrons held in the core, so their moment and levels are left out. Its PAW file is pslibrary's, regenerated with an added f projector that was set by agreement with VASP.", "Without spin–orbit coupling, a narrow gap in r²SCAN+rVV10 of a compound of Sb, Te, Hg or Tl can be too wide as well as too narrow.", "The ground state's values with spin–orbit coupling are our DFT code's without it, plus the changes that VASP finds in r²SCAN, since our DFT code can't add it with our PAW files that hold 4f electrons in the core."], "values": {"electron_mass_mₑ": 0.45, "electron_masses_by_direction_mₑ": {"normal to the bc plane": 0.22, "along c": 0.69, "along b": 1.5}, "electron_density_of_states_mass_mₑ": 0.57, "effective_density_of_conduction_states_at_300_K_per_cm3": 1.1e+19, "conduction_bottom_at": "zone-boundary point k = (0, 1, 0)", "distance_to_the_next_conduction_band_eV": 0.41, "hole_mass_mₑ": 0.22, "hole_masses_by_direction_mₑ": {"at 10° from a": 0.12, "at 10° from the normal to the ab plane": 0.35, "along b": 0.39}, "hole_density_of_states_mass_mₑ": 0.23, "effective_density_of_valence_states_at_300_K_per_cm3": 2.8e+18, "valence_top_at": "Γ", "distance_to_the_next_valence_band_eV": 0.51}, "structure": {"cell": {"a": 10.581, "b": 13.56, "c": 8.581, "beta": 119.75}, "sites": [["Ba", "4a", 0, 0, 0], ["Ba", "8f", 0.1666, 0.2931, 0.1966], ["Er", "4e", 0, 0.559, 0.25], ["Sb", "4e", 0, 0.7859, 0.25], ["Sb", "8f", 0.2001, 0.4328, 0.5704]], "relaxed_in": "r²SCAN+rVV10", "starting_structure": "a guess, made by putting other elements into another crystal's structure, and relaxing or resizing it with learned potentials"}, "ground_state": {"method": "r²SCAN+rVV10", "program": "our DFT code", "energy_above_hull_meV_per_atom": 0, "magnetic_order_without_4f_moments": "none"}, "run_times": {"this_property": ["Our DFT code, r²SCAN+rVV10 single point with band energies, 6 runs (14 atoms, 45 k-points): from 21 s (bands at 33 k-points) to 1.7 min (bands at 320 k-points) on 16 vCPUs, summing to 5.3 min.", "BoltzTraP2, band interpolation and Boltzmann transport (14 atoms, 4 bands, 712 irreducible k-points): 20 s on 4 vCPUs (AMD EPYC).", "Together these used 87 vCPU-minutes."]}}